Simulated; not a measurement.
{"property": "cleavage with guests", "host": "Al", "host_structure": "fcc", "plane": "(1 1 1)", "guest": "Ni on Al sites", "coverage": "3.63 per nm², which is 1 in 4 of the plane's own cells", "series": ["The cleavage of fcc Al on (1 1 1), with guests on Al sites, 1 in 4 cells", "The cleavage of fcc Al on (1 1 1), with Ni on Al sites"], "definition": "The guests lie in an ordered sheet at the cut. The work of separation is the energy to part the crystal at a cut, per unit area, and so is the sum of the two new faces' energies. The rigid one moves the two sides apart with no atom relaxed, and the traction is its slope with the opening. The relaxed work's change for each guest is the guest's energy on the new face less that in the crystal, which is the segregation energy in Rice and Wang's theory of embrittlement. A negative one weakens the crystal. The number of guests is fixed, as in a fast fracture, and every cell is neutral. The relaxed work takes them from their lowest form in the crystal to their lowest on a face, and the rigid one parts the crystal as it has relaxed around them. The rigid values are those of one cut. The cut one layer further along, or one that leaves the guests on the other half, can be weaker. Other defects of the same atoms in the crystal, such as an interstitial guest beside a vacancy, weren't searched, and may be lower. The z axis is the plane's normal, so a slab's upper face is (1 1 1).", "method": "r²SCAN in VASP 6.6.1 (a patched build), on 28 sites that are 16.1 Å thick, in a cell of 5.64 × 5.64 Å at 60°, with about 12.5 Å of vacuum once they're apart. The learned potential PET-MAD ranked the plane's cuts, of which r²SCAN's lowest was taken, and searched the clean faces for a reconstruction in this cell. It then relaxed the guest from the faces' outermost Al sites, and from each sort of Al site in the crystal, in 22 relaxations. r²SCAN relaxed the lowest forms, and every value and structure here is DFT's. In the crystal the plane's lattice and the cell's lean were held, and its height relaxed on the coarser mesh, so the traction at no opening isn't quite zero. Moments were tried with the guest in the crystal and on a face. Proposed forms in which a layer peels off, or a whole dense plane of a clean face slides onto other sites, were left out, since in a metastable crystal they begin another phase. The slab's middle, with 4 of its atoms, was held as in the crystal. The rest was relaxed on 48 k-points, and the energy is on 121 k-points, with Methfessel–Paxton smearing of 0.4 eV and, where its faces differ, a dipole correction. A relaxation had that only if the slab has a gap and its two vacuum levels differ by over 1 eV. The closed cell has the same points in the plane, and its cut was opened by lengthening its third vector, with fewer points along that as it opens, which can move the curve's tail by up to 3% of the work. All values are from plane waves to 600 eV and the PAW datasets Al and Ni_sv_GW. Stresses were corrected for the basis's Pulay stress. The clean cells were run without spin. PBEsol, RPBE and r²SCAN+rVV10 repeated the key energies, and the traction at r²SCAN's peak, as single points on its structures, strained to their own lattices, but for r²SCAN+rVV10, which is on r²SCAN's. The other functionals had the starting moments of r²SCAN's magnetic states, and tried no others. Bader's charges are from critic2. Neighbours are listed out to 3.44 Å, or to 1.22 times the nearest one's distance if that is more, and gaps are those on the k-mesh. There is no spin–orbit coupling, zero-point motion or temperature.", "known_errors": "On the cases calculated so far, the main method missed its check against published measurements, most of them taken from abstracts or at second hand: against solutes' measured enthalpies of segregation to elements' surfaces, the sign was right in 63 of 69. The size was off by 85% (0.33 eV) at the median of 30, and typically 1.7 times the measured one, and the order was right in 87% of the pairs whose measurements differ by over 30%. In a few tests, a finer k-mesh, a thicker slab or single points in a second code, our DFT code, moved a guest's change in the relaxed work by about 0.01 eV, or under 1% of its cell's work. A harder search of 9 random cases moved none by over 0.01 eV. Those forms are included, but a face, or a guest on a site, may have a lower one too. The changes in the rigid work and the traction depend far more on the guest's form, and on how it lies to the cut: with N in AlN, two equally low forms give the first as 0.0 and −1.0 eV. ", "change_in_the_relaxed_work_eV_per_guest": {"r2SCAN": 0.16, "PBEsol": 0.19, "RPBE": 0.14, "r2SCAN+rVV10": 0.18}, "agreement_on_that_change": "The methods agree on the sign. They span 0.05 eV, or 30% of their mean size.", "change_in_the_relaxed_work_percent": {"r2SCAN": 4.9, "PBEsol": 5.5, "RPBE": 5.0, "r2SCAN+rVV10": 4.9}, "change_in_the_rigid_work_eV_per_guest": {"r2SCAN": 0.45, "PBEsol": 0.5, "RPBE": 0.39, "r2SCAN+rVV10": 0.48}, "change_in_the_peak_traction_percent": {"r2SCAN": 17.2, "PBEsol": 20.9, "RPBE": 18.4, "r2SCAN+rVV10": 17.3}, "agreement_on_the_traction's_change": "The methods agree on the sign. They span 3.7 percentage points, or 20% of their mean size.", "relaxed_work_of_separation_J_per_m2": {"with_guests": {"r2SCAN": 1.983, "PBEsol": 2.06, "RPBE": 1.59, "r2SCAN+rVV10": 2.31}, "clean": {"r2SCAN": 1.89, "PBEsol": 1.954, "RPBE": 1.514, "r2SCAN+rVV10": 2.2}}, "peak_traction_GPa": {"with_guests": {"r2SCAN": 16.0, "PBEsol": 14.7, "RPBE": 12.8, "r2SCAN+rVV10": 16.4}, "clean": {"r2SCAN": 13.6, "PBEsol": 12.1, "RPBE": 10.8, "r2SCAN+rVV10": 14.0}}, "cut": {"bonds_broken_in_the_cell": "12 Al–Al of 2.82 Å", "outermost_atoms": "4 Al on both faces", "gap_between_its_atomic_planes_ang": 2.3}, "perfect_crystal_r2SCAN": {"space_group": "Fm-3m (225)", "conventional_cell_to_which_the_indices_refer": {"a_ang": 3.988}, "atoms": [{"element": "Al", "neighbours_ang": "12 Al at 2.820", "bader_charge_e": 0.0}]}, "guest_in_the_crystal_r2SCAN": {"distance_from_the_cut's_middle_ang": 1.09, "neighbours_ang": "6 Al at 2.700, 6 Al at 2.820", "bader_charge_e": -1.1, "expansion_along_the_normal_on_the_coarser_mesh_ang": -0.21, "that_on_the_finer_mesh_estimated_from_its_remaining_stress_ang": -0.18, "starts_on_the_coarser_mesh": [{"start": "one of the search's", "ended": "as the one given"}], "structure": {"cell_ang": [[5.64, 0.0, 0.0], [2.82, 4.884, 0.0], [-2.82, -1.628, 15.909]], "atoms_ang": ["Al 1.410 0.814 1.129", "Al 2.827 1.632 3.363", "Al 4.230 2.442 5.674", "Al 5.640 3.256 7.968", "Al 7.050 4.070 10.282", "Al 8.483 4.898 12.600", "Al 2.843 3.243 1.037", "Al 4.230 4.062 3.363", "Al 5.640 4.885 5.668", "Al 7.050 5.699 7.968", "Al 8.467 6.508 10.274", "Al 9.870 7.300 12.600", "Al 11.280 8.141 14.773", "Al 4.230 0.841 1.037", "Al 5.633 1.632 3.363", "Al 7.050 2.442 5.668", "Al 8.460 3.256 7.968", "Al 9.870 4.079 10.274", "Al 11.257 4.898 12.600", "Al 12.690 5.699 14.773", "Al 5.617 3.243 1.037", "Al 7.050 4.070 3.355", "Al 8.460 4.885 5.668", "Al 9.870 5.699 7.963", "Al 11.273 6.508 10.274", "Al 12.690 7.327 12.508", "Al 14.100 8.141 14.773", "Ni 9.870 5.699 14.773"]}}, "guest_on_a_face_r2SCAN": {"face": "upper", "height_over_the_host's_outermost_atom_ang": -0.37, "neighbours_ang": "3 Al at 2.475, 2 Al at 2.825, 2 Al at 2.845, 2 Al at 2.865", "bader_charge_e": -1.47, "work_function_eV": {"upper_face": 4.14, "lower_face": 4.04}, "starts_on_the_coarser_mesh": [{"start": "one of the search's", "ended": "as the one given"}], "structure": {"cell_ang": [[5.64, 0.0, 0.0], [2.82, 4.884, 0.0], [0.0, 0.0, 26.3]], "atoms_ang": ["Al 1.412 0.810 6.205", "Al 2.824 1.626 8.532", "Al 4.231 2.440 10.836", "Al 5.640 3.256 13.158", "Al 7.048 4.072 15.473", "Al 8.464 4.893 17.796", "Al 2.823 3.252 6.204", "Al 4.233 4.067 8.532", "Al 5.641 4.883 10.842", "Al 7.050 5.699 13.158", "Al 8.464 6.510 15.476", "Al 9.865 7.321 17.789", "Al 11.280 8.133 20.039", "Al 4.232 0.811 6.204", "Al 5.643 1.626 8.532", "Al 7.051 2.440 10.842", "Al 8.460 3.256 13.158", "Al 9.867 4.079 15.476", "Al 11.266 4.892 17.789", "Al 12.673 5.715 20.039", "Al 5.642 3.252 6.204", "Al 7.053 4.068 8.528", "Al 8.462 4.883 10.842", "Al 9.870 5.699 13.158", "Al 11.271 6.510 15.475", "Al 12.684 7.329 17.705", "Al 14.074 8.136 20.037", "Ni 9.874 5.711 19.665"]}}, "clean_slab_r2SCAN": {"work_function_eV": 4.08, "largest_move_from_the_crystal's_sites_ang": 0.04}, "rigid_opening_with_guests_r2SCAN": {"columns": ["opening_ang", "energy_J_per_m2", "traction_GPa"], "rows": ["0 | 0.0 | -0.3", "0.25 | 0.184 | 12.7", "0.45 | 0.478 | 15.8", "0.5 | 0.557 | 16.0", "0.65 | 0.793 | 15.2", "0.9 | 1.14 | 12.1", "1.4 | 1.601 | 6.62", "2.2 | 1.943 | 2.6", "apart | 2.155 | –"]}, "rigid_opening_clean_r2SCAN": {"columns": ["opening_ang", "energy_J_per_m2", "traction_GPa"], "rows": ["0 | 0.0 | 0.33", "0.25 | 0.172 | 11.3", "0.45 | 0.427 | 13.6", "0.65 | 0.695 | 12.9", "0.9 | 0.986 | 10.3", "1.4 | 1.387 | 5.84", "2.2 | 1.692 | 2.41", "apart | 1.893 | –"]}, "run_times": ["r²SCAN relaxation of the crystal, in VASP (1 atoms): 97 s on 16 vCPUs (AMD EPYC).", "a search of cuts and their faces on the learned potential PET-MAD (7 atoms): 77 s on 16 vCPUs (AMD EPYC).", "r²SCAN relaxation of a slab, in VASP (7 atoms): 46 s on 16 vCPUs (AMD EPYC).", "r²SCAN relaxation of a slab, from a shake, in VASP (7 atoms): 198 s on 16 vCPUs (AMD EPYC).", "a search of faces in a wider cell on the learned potential PET-MAD (28 atoms): 206 s on 16 vCPUs (AMD EPYC).", "r²SCAN relaxation of a slab, in VASP, 2 runs (28 atoms): 111 to 864 s each on 32 vCPUs (AMD EPYC, Intel Xeon).", "r²SCAN relaxation of a slab, from a shake, in VASP (28 atoms): 769 s on 32 vCPUs (AMD EPYC).", "a search of a guest's sites on the learned potential PET-MAD (28 atoms): 70 s on 16 vCPUs (AMD EPYC).", "r²SCAN single point of the closed cell, in VASP, 3 runs (28 atoms): 97 to 3,922 s each on 32 vCPUs (AMD EPYC, Intel Xeon).", "r²SCAN single point of a slab, in VASP, 4 runs (28 atoms): 180 to 1,443 s each on 32 vCPUs (AMD EPYC, Intel Xeon).", "r²SCAN single point of a partly opened cut, in VASP, 13 runs (28 atoms): 197 to 5,424 s each on 32 vCPUs (AMD EPYC, Intel Xeon).", "PBEsol relaxation of the crystal, in VASP (1 atoms): 20 s on 16 vCPUs (AMD EPYC).", "PBEsol single point of the closed cell, in VASP, 2 runs (28 atoms): 165 to 1,320 s each on 32 vCPUs (AMD EPYC).", "PBEsol single point of a slab, in VASP, 4 runs (28 atoms): 73 to 1,395 s each on 32 vCPUs (AMD EPYC, Intel Xeon).", "PBEsol single point of a partly opened cut, in VASP, 2 runs (28 atoms): 100 to 1,101 s each on 32 vCPUs (AMD EPYC).", "RPBE relaxation of the crystal, in VASP (1 atoms): 23 s on 16 vCPUs (AMD EPYC).", "RPBE single point of the closed cell, in VASP, 2 runs (28 atoms): 101 to 1,495 s each on 32 vCPUs (AMD EPYC).", "RPBE single point of a slab, in VASP, 4 runs (28 atoms): 60 to 4,267 s each on 32 vCPUs (AMD EPYC, Intel Xeon).", "RPBE single point of a partly opened cut, in VASP, 2 runs (28 atoms): 137 to 982 s each on 32 vCPUs (AMD EPYC).", "r²SCAN+rVV10 single point of the closed cell, in VASP, 2 runs (28 atoms): 144 to 4,296 s each on 32 vCPUs (AMD EPYC, Intel Xeon).", "r²SCAN+rVV10 single point of a slab, in VASP, 4 runs (28 atoms): 183 to 1,308 s each on 32 vCPUs (AMD EPYC, Intel Xeon).", "r²SCAN+rVV10 single point of a partly opened cut, in VASP, 2 runs (28 atoms): 382 to 3,120 s each on 32 vCPUs (AMD EPYC).", "r²SCAN trial of moments, in VASP, 2 runs (28 atoms): 2,777 to 5,366 s each on 32 vCPUs (AMD EPYC).", "r²SCAN relaxation of the crystal with its guest, in VASP (28 atoms): 3,937 s on 32 vCPUs (AMD EPYC)."]}